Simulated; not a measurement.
{"series": "Defects on a site of O in monoclinic ZrO2, at the charge +2", "what_changes": "the guest", "about": "These values are gathered from the members' own records, and the series may have further members that aren't given here. A pair of members is compared in the methods that have both. The methods disagree on it if two put it in opposite orders, each by more than any stated margin, and it's otherwise too close to tell if one is within that margin. Signs are counted likewise. A percentage is null where the mean size is within the margin. Agreement between methods doesn't show that they're right.", "quantities": [{"quantity": "the relaxation volume with the Fermi level tied to the conduction band's edge, in Å³", "methods_and_checks": ["Plane-wave PAW DFT, from supercells' stresses, with each method on its own lattice. Against measurements, and as a share of their mean size, HSE06 missed the volumes of 12 dopants in Si, Ge, GaAs and diamond by 20% on average, the pressure shifts of 16 levels in Si, Ge, GaAs and InP by 19%, and the traceless dipoles of 6 defects in Si and diamond by 26%, with every clear sign right. Most of those levels' shifts are largely the band's own. No other host was checked, and so no oxide or nitride."], "members": [{"member": "N on a site of O", "HSE06": 2.4, "DD-r²SCAN": 3.5, "r²SCAN": 3.5}, {"member": "S on a site of O", "HSE06": 6.2, "DD-r²SCAN": 6.2, "r²SCAN": 6.4, "HSEsol": 6.8}, {"member": "Se on a site of O", "HSE06": 10.9, "DD-r²SCAN": 13.4, "r²SCAN": 13.3}, {"member": "Te on a site of O", "HSE06": 17.5, "DD-r²SCAN": 20.3, "r²SCAN": 20.8}, {"member": "a vacancy of O", "HSE06": -0.4, "DD-r²SCAN": 0.2, "r²SCAN": 0.0}], "agreement": {"margin": 0.7, "all methods": {"on_each_member's_sign": {"agree": 4, "disagree": 0, "too_close_to_tell": 1}, "on_each_pair's_order": {"agree": 10, "disagree": 0}}, "DD-r²SCAN against HSE06": {"on_each_member's_sign": {"agree": 4, "disagree": 0, "too_close_to_tell": 1}, "on_each_pair's_order": {"agree": 10, "disagree": 0}, "mean_difference": 1.4, "mean_absolute_difference_as_percent_of_the_mean_size": 18.7, "mean_absolute_difference_in_changes_between_members_as_percent_of_their_mean_size": 16.9}, "r²SCAN against HSE06": {"on_each_member's_sign": {"agree": 4, "disagree": 0, "too_close_to_tell": 1}, "on_each_pair's_order": {"agree": 10, "disagree": 0}, "mean_difference": 1.48, "mean_absolute_difference_as_percent_of_the_mean_size": 19.8, "mean_absolute_difference_in_changes_between_members_as_percent_of_their_mean_size": 18.5}}}]}